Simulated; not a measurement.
{"reaction": "Cu(P(CH3)3)(acac) + CH3OH → Cu(P(CH3)3)(CH3O) + Hacac", "what": "Protolysis in the gas: the CH3O of CH3OH takes the place of acac on Cu, and that leaves with its H.", "abbreviations": {"Hacac": "acetylacetone (enol), C5H8O2", "acac": "acetylacetonate, C5H7O2"}, "about": "One reaction of two uncharged molecules in the gas. The first is a precursor for atomic layer or chemical vapour deposition, a fragment of one or the product of its earlier exchanges, and the other a co-reactant, etchant, by-product or radical that it may meet. Such reactions run where doses overlap, and are only analogues of those on a surface. The reaction was listed by rule, so the same pair may react faster in another way, and its molecules may never have been made. Each is taken as a monomer, though some, such as BH3 and many of Al's, dimerise. Formulas show which atoms are joined, and no multiple bonds.", "method": {"program": "PySCF 2.15.1, in Gaussian basis sets with density fitting. Elements beyond Kr have scalar-relativistic core potentials, and lighter ones no relativity.", "search": "The learned potential OrbMol-v2 searched each molecule's shapes, conformers and spins. It sought the path from random guesses with the bonds half made, and by drawing the free molecules together, and followed each saddle down on both sides. Isomers of one complex are taken to interconvert freely.", "structures": "The lowest few forms of each molecule and the lowest path's saddles were relaxed in ωB97X-D3(BJ), in def2-TZVP with def2-SVP on C and H. So were that path's intermediates, and the reactants' complex and the deepest one where the potential binds them by over 34 kJ/mol, in one whole spin. That functional also gave the harmonic vibrations (by finite differences), the dipoles, the Mayer bond orders and the Hirshfeld charges, whose free atoms are spherical, spin-restricted Hartree–Fock ones.", "energies": "Single points on those structures in def2-TZVPD, with no counterpoise correction. ωB97M-V is the main method, and each molecule has the spin that is lowest in it. Open shells are unrestricted, and so is a singlet saddle, pair's complex or molecule with a partly filled d shell, where ωB97X-D3(BJ) finds that lower. Those states were tested for stability only in that functional, from which the others start. The d⁰ molecules of Cr, Ru and Os were tested too, unless a doubt says otherwise, but are taken as open shells only where all four functionals prefer that by 8 kJ/mol or more, since exact exchange favours it. Other singlet molecules are restricted and untested. r²SCAN has no exact exchange, and usually puts barriers too low. Spin–orbit coupling is left out, but for the levels of free O, OH and halogen atoms, which are from separate first-order PBE0 runs in our DFT code.", "thermal_terms": "Ideal gases at 1 bar, of rigid rotors with unscaled harmonic vibrations, each in one conformer. The entropy of modes under about 100 cm⁻¹ is damped by Grimme's formula. All the methods share these terms.", "rates": "Transition-state theory from the free reactants over each saddle, with Eckart's tunnelling. That is in series with their meeting, as hard spheres 5 Å across, and with the products' parting, by detailed balance with such a meeting (or for a single product, with its falling apart at kT/h). They're forward rates, in the limit of high pressure, with any complex in a steady state. An error of 10 kJ/mol changes one eightfold at 300 °C. The shared entropies' error can be tenfold too, and isn't in the spread."}, "known_errors": ["Against measurements on small molecules, ωB97M-V missed three of our five marks. Its reaction enthalpies are off by 7 kJ/mol on average (8%) in 27 cases with no transition metal, which passed, and by 20 (24%) in 14 with one, which missed. Its 16 rates of abstraction are off threefold on average, which passed. Its 12 other rates are off twentyfold, and their changes between like cases by 106%, which missed. The worst are its only two of transition metals: Ti(NMe2)4 with NH3 is ten million times too slow, for no known reason, and Fe(CO)4 with H2, which changes spin, 20,000 times too fast. Its 20 activation energies are off by 7 kJ/mol (42%), which missed. In that order CCSD(T), which lacks that Ti case, is off by 6%, 16%, elevenfold, eightfold and 21%. Four more cases have no calculated rate. Nearly all the rates are of silanes and germanes, and none is of Mo, W, Ru, Rh or Ir, nor of an exchange between centres, a silylation, an addition to an oxo or a transfer of O.", "In 47 random cases with a rate, most of them small, a separate search from other random starts gave one over ten times higher in 1 (2%), by 300,000 times, and over ten times lower in 2.", "DFT refines only the potential's lowest saddle for a stage, unless that fails. "], "molecules": {"Cu(P(CH3)3)(acac)": {"spin": "singlet", "reacting_bonds": ["Cu–O 1.99 Å, order 0.41; summed over that group's 2 donor atoms, 0.83"], "charges_e": ["Cu +0.29"], "dipole_D": 3.92, "symmetry_number": 1}, "CH3OH": {"spin": "singlet", "reacting_bonds": ["H–O 0.96 Å, order 0.98"], "dipole_D": 1.78, "symmetry_number": 1}, "Cu(P(CH3)3)(CH3O)": {"spin": "singlet", "reacting_bonds": ["Cu–O 1.80 Å, order 0.87"], "charges_e": ["Cu +0.25"], "dipole_D": 8.01, "symmetry_number": 1}, "Hacac": {"spin": "singlet", "reacting_bonds": ["H–O 1.01 Å, order 0.86"], "dipole_D": 3.23, "symmetry_number": 1}}, "reaction_enthalpy_at_298_K_kJ_mol": {"ωB97M-V": 83.2, "PW6B95-D3(BJ)": 83.1, "PBE0-D3(BJ)": 78.7, "r²SCAN-D4": 79.9, "range": "4.5 kJ/mol, 6% of their mean size", "signs": "agree"}, "of_which_zero_point_kJ_mol": 0.6, "reaction_entropy_at_298_K_J_mol_K": 23.5, "ωB97M-V_reaction_free_energy_at_1_bar_kJ_mol": {"100 °C": 74.4, "200 °C": 72.0, "300 °C": 69.8, "400 °C": 67.5}, "paths": [{"whole_spin": "singlet", "tries": 72, "path": "The lowest found. A lower one may exist.", "stages": [{"no_barrier": "On the potential the free products can fall together into the reactants' complex with no barrier. ωB97X-D3(BJ) single points at 20 places on that approach, from +4 to -138 kJ/mol over those molecules in their lowest spins, show none over 4 kJ/mol, though one between two of them wouldn't show, and that functional and basis tend to bind more than ωB97M-V does."}], "lowest_complexes_found": [{"what": "the reactants' complex", "enthalpy_over_the_free_reactants_at_298_K_kJ_mol": {"ωB97M-V": -45.0, "PW6B95-D3(BJ)": -42.9, "PBE0-D3(BJ)": -46.5, "r²SCAN-D4": -43.8, "range": "3.6 kJ/mol, 8% of their mean size", "signs": "agree"}, "entropy_at_298_K_J_mol_K": -153.0, "parting": ["Cu–O 1.97 Å, order 0.46; summed over that group's 2 donor atoms, 0.75", "H–O 0.98 Å, order 0.94"], "forming": ["Cu–O 3.57 Å, order 0.00", "H–O 1.76 Å, order 0.07"], "charge_on_the_first_reactants_atoms_e": 0.06}]}], "rates": {"no_saddle": "The methods enter only by the reaction's free energy, so their agreement says nothing of the rate's error.", "°C": [100, 200, 300, 400], "log10_rate_constant_cm3_per_molecule_and_s": {"ωB97M-V": [-20.0, -17.5, -15.8, -14.7], "PW6B95-D3(BJ)": [-19.9, -17.4, -15.8, -14.7], "PBE0-D3(BJ)": [-19.3, -17.0, -15.4, -14.3], "r²SCAN-D4": [-19.5, -17.1, -15.5, -14.4], "range": [0.7, 0.5, 0.4, 0.4]}, "ωB97M-V_log10_chance_per_collision": [-10.6, -8.1, -6.5, -5.4], "ωB97M-V_limited_at_300_°C_by": "the products' parting, so this is only a ceiling, and the need to line up can make the real rate far lower"}, "run_times": ["search over shapes, conformers and spins, with the learned potential OrbMol-v2 (28 atoms): 76 s on 16 vCPUs (AMD EPYC).", "ωB97X-D3(BJ) relaxations and vibrations, and single points in four functionals, in PySCF (28 atoms): 3,054 s on 16 vCPUs (AMD EPYC).", "search over shapes, conformers and spins, with the learned potential OrbMol-v2, 3 runs (6 to 19 atoms): 12 to 67 s each on 4 vCPUs (AMD EPYC, Intel Xeon).", "ωB97X-D3(BJ) relaxations and vibrations, and single points in four functionals, in PySCF (6 atoms): 31 s on 4 vCPUs (AMD EPYC).", "ωB97X-D3(BJ) relaxations and vibrations, and single points in four functionals, in PySCF, 2 runs (15 to 19 atoms): 399 to 899 s each on 8 vCPUs (AMD EPYC).", "search for a reaction's path, with the learned potential OrbMol-v2 (34 atoms): 1,655 s on 16 vCPUs (AMD EPYC).", "ωB97X-D3(BJ) single points along a path, in PySCF (34 atoms): 1,353 s on 16 vCPUs (Intel Xeon).", "ωB97X-D3(BJ) relaxation of a complex, its vibrations, and single points in four functionals, in PySCF (34 atoms): 6,629 s on 16 vCPUs (AMD EPYC)."]}